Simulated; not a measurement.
{"series": "Adsorption of the hydrides of Si, P, S and Cl on a free monolayer of MoS₂, with one top S in 16 missing, beyond DFT", "what_changes": "the element", "about": "These values are gathered from the members' own records, and the series may have further members that aren't given here. A pair of members is compared in the methods that have both. The methods disagree on it if two put it in opposite orders, each by more than any stated margin, and it's otherwise too close to tell if one is within that margin. Signs are counted likewise. A percentage is null where the mean size is within the margin. Agreement between methods doesn't show that they're right.", "quantities": [{"quantity": "adsorption energy, in eV", "methods_and_checks": ["Plane-wave PAW DFT, with one adsorbate in a periodic slab's cell. A learned potential proposed the poses, r²SCAN+rVV10 relaxed the best, and the other functionals took its lowest structure, which they relaxed again on metals and left as it was elsewhere, so another form may be lower in them. Each value is for the lowest structure found in which the adsorbate stays whole, counted from the clean slab and the free adsorbate, and is negative for binding. A member that reacted in every start, or in effect in its lowest structure, is missing. Reactions weren't searched for and no barrier was calculated, so a member with no remark on a lower product may be only metastable too. Members can also differ in their cell, as each one's coverage shows, and unlike surfaces in their slab's thickness and in how fully they're ended. The methods beyond DFT are single points on r²SCAN+rVV10's structures. The RPA takes the whole slab and PBEsol's orbitals, and rSE adds renormalised single excitations. A CCSD(T)-corrected value is RPA+rSE's on the slab, or failing that r²SCAN+rVV10's, plus CCSD(T)'s difference from it on a capped cluster."], "members": [{"member": "SiH4", "note": "0.7 per nm²; no bond to the surface; in r²SCAN+rVV10 its class is unchecked against measurements; in RPA+rSE its class is unchecked against measurements", "RPA+rSE": -0.18, "RPA": -0.14, "r²SCAN+rVV10": -0.18, "rev-vdW-DF2": -0.19, "RPBE-D3": -0.21, "HSE06-D3": -0.3, "ωB97M-V": -0.23}, {"member": "H2S", "note": "0.7 per nm²; S bonded to the surface's Mo at 2.43 Å; in r²SCAN+rVV10 its class is unchecked against measurements; in RPA+rSE its class is unchecked against measurements; a value beyond DFT has a doubt", "RPA+rSE": -0.07, "RPA": -0.03, "r²SCAN+rVV10": -0.26, "rev-vdW-DF2": -0.22, "RPBE-D3": -0.02, "HSE06-D3": -0.69, "ωB97M-V": -0.38}, {"member": "HCl", "note": "0.7 per nm²; no bond to the surface; in r²SCAN+rVV10 its class is unchecked against measurements; in RPA+rSE its class is unchecked against measurements", "RPA+rSE": -0.2, "RPA": -0.15, "r²SCAN+rVV10": -0.24, "rev-vdW-DF2": -0.23, "RPBE-D3": -0.3, "HSE06-D3": -0.33, "ωB97M-V": -0.29}], "agreement": {"margin": 0.05, "all methods": {"on_each_member's_sign": {"agree": 2, "disagree": 0, "too_close_to_tell": 1}, "on_each_pair's_order": {"agree": 0, "disagree": 2, "too_close_to_tell": 1}}, "RPA against RPA+rSE": {"on_each_member's_sign": {"agree": 2, "disagree": 0, "too_close_to_tell": 1}, "on_each_pair's_order": {"agree": 2, "disagree": 0, "too_close_to_tell": 1}, "mean_difference": 0.0433, "mean_absolute_difference_as_percent_of_the_mean_size": 28.9, "mean_absolute_difference_in_changes_between_members_as_percent_of_their_mean_size": 7.7}, "r²SCAN+rVV10 against RPA+rSE": {"on_each_member's_sign": {"agree": 3, "disagree": 0}, "on_each_pair's_order": {"agree": 0, "disagree": 1, "too_close_to_tell": 2}, "mean_difference": -0.0767, "mean_absolute_difference_as_percent_of_the_mean_size": 51.1, "mean_absolute_difference_in_changes_between_members_as_percent_of_their_mean_size": 146.2}, "rev-vdW-DF2 against RPA+rSE": {"on_each_member's_sign": {"agree": 3, "disagree": 0}, "on_each_pair's_order": {"agree": 0, "disagree": 0, "too_close_to_tell": 3}, "mean_difference": -0.0633, "mean_absolute_difference_as_percent_of_the_mean_size": 42.2, "mean_absolute_difference_in_changes_between_members_as_percent_of_their_mean_size": 107.7}, "RPBE-D3 against RPA+rSE": {"on_each_member's_sign": {"agree": 2, "disagree": 0, "too_close_to_tell": 1}, "on_each_pair's_order": {"agree": 2, "disagree": 0, "too_close_to_tell": 1}, "mean_difference": -0.0267, "mean_absolute_difference_as_percent_of_the_mean_size": 40.0, "mean_absolute_difference_in_changes_between_members_as_percent_of_their_mean_size": 115.4}, "HSE06-D3 against RPA+rSE": {"on_each_member's_sign": {"agree": 3, "disagree": 0}, "on_each_pair's_order": {"agree": 0, "disagree": 2, "too_close_to_tell": 1}, "mean_difference": -0.29, "mean_absolute_difference_as_percent_of_the_mean_size": 193.3, "mean_absolute_difference_in_changes_between_members_as_percent_of_their_mean_size": 384.6}, "ωB97M-V against RPA+rSE": {"on_each_member's_sign": {"agree": 3, "disagree": 0}, "on_each_pair's_order": {"agree": 0, "disagree": 2, "too_close_to_tell": 1}, "mean_difference": -0.15, "mean_absolute_difference_as_percent_of_the_mean_size": 100.0, "mean_absolute_difference_in_changes_between_members_as_percent_of_their_mean_size": 200.0}}}]}